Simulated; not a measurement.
{"series": "Paramagnetic defects on a site of P in zinc-blende InP, at the charge 0", "what_changes": "what is there (a small v is a vacancy)", "about": "These values are gathered from the members' own records, and the series may have further members that aren't given here. A pair of members is compared in the methods that have both. The methods disagree on it if two put it in opposite orders, each by more than any stated margin, and it's otherwise too close to tell if one is within that margin. Signs are counted likewise. A percentage is null where the mean size is within the margin. Agreement between methods doesn't show that they're right.", "quantities": [{"quantity": "the principal hyperfine coupling of ¹¹⁵In, for the shell and along the axis where it's largest in HSE06, in MHz", "methods_and_checks": ["These are calculated by DFT in VASP, in HSE06, a dielectric-dependent PBE0, r²SCAN and PBEsol, all at HSE06's static structure, with no spin–orbit coupling. Even in the hybrids, a small isotropic part can be off by tens of per cent or more for that reason, as each record's tests on radicals show. Each cell has one k-point. For the same spin density a coupling goes as 1/S. Against measured couplings, HSE06's median error in size was 7% for nuclei other than transition-metal guests' own, which passed our check, and 39% for those, which missed it: d³ and d⁵ ions were too small, and the d⁷ and d⁸ ions of Co, Ni and Cu too large."], "members": [{"member": "Ga_P, S = 1", "note": "another state is close"}, {"member": "Ge_P, S = 1/2", "note": "its one k-point may be rough. In PBEsol this coupling differs between the one k-point and a mesh by 22% of the larger.", "HSE06": 179.0, "DD-PBE0": 164.0, "r²SCAN": 114.0, "PBEsol": 171.0}, {"member": "In_P, S = 1", "HSE06": 388.0, "DD-PBE0": 366.0, "r²SCAN": 369.0, "PBEsol": 347.0}, {"member": "O_P, S = 1/2", "HSE06": 887.0, "DD-PBE0": 828.0, "r²SCAN": 916.0, "PBEsol": 728.0}, {"member": "Si_P, S = 1/2", "note": "its one k-point may be rough. In PBEsol this coupling differs between the one k-point and a mesh by 94% of the larger.", "HSE06": -93.6, "DD-PBE0": -52.1, "r²SCAN": -64.7}, {"member": "v_P, S = 1/2", "note": "never the lowest charge", "HSE06": 1010.0, "DD-PBE0": 980.0, "r²SCAN": 1018.0, "PBEsol": 932.0}]}, {"quantity": "the principal hyperfine coupling of ³¹P, for the shell and along the axis where it's largest in HSE06, in MHz", "methods_and_checks": ["These are calculated by DFT in VASP, in HSE06, a dielectric-dependent PBE0, r²SCAN and PBEsol, all at HSE06's static structure, with no spin–orbit coupling. Even in the hybrids, a small isotropic part can be off by tens of per cent or more for that reason, as each record's tests on radicals show. Each cell has one k-point. For the same spin density a coupling goes as 1/S. Against measured couplings, HSE06's median error in size was 7% for nuclei other than transition-metal guests' own, which passed our check, and 39% for those, which missed it: d³ and d⁵ ions were too small, and the d⁷ and d⁸ ions of Co, Ni and Cu too large."], "members": [{"member": "Ga_P, S = 1", "note": "another state is close"}, {"member": "Ge_P, S = 1/2", "note": "its one k-point may be rough. In PBEsol this coupling differs between the one k-point and a mesh by 19% of the larger."}, {"member": "In_P, S = 1", "HSE06": 63.3, "DD-PBE0": 61.1, "r²SCAN": 70.6, "PBEsol": 60.9}, {"member": "O_P, S = 1/2", "HSE06": 62.1, "DD-PBE0": 58.2, "r²SCAN": 63.9, "PBEsol": 51.2}, {"member": "Si_P, S = 1/2", "note": "its one k-point may be rough. In PBEsol this coupling differs between the one k-point and a mesh by 28% of the larger.", "HSE06": 68.4, "DD-PBE0": 58.1, "r²SCAN": 69.6, "PBEsol": 50.6}, {"member": "v_P, S = 1/2", "note": "never the lowest charge", "HSE06": 108.0, "DD-PBE0": 103.0, "r²SCAN": 112.0, "PBEsol": 100.0}]}]}